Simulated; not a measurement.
{"property": "nucleation of a metal on a surface: a small cluster, flat against heaped", "metal": "Ag", "atoms": 2, "substrate": "bare RuAl(110)", "series": ["Ag clusters on bare RuAl(110), by the number of atoms", "Clusters of 2 atoms on bare RuAl(110), by the metal", "Clusters of 2 Ag atoms, by the substrate"], "slab": "The slab was cut from the bulk crystal, with 4 atomic layers. The lowest 2 are held at the bulk's places. Its cell has 64 atoms. In r²SCAN+rVV10 this slab is slightly lower with weak magnetic moments, which may be an artefact of the functional.", "method": "Plane-wave PAW DFT, with a dipole correction, a 3×3 k-mesh and 0.15 eV of Gaussian smearing, from which the energies are extrapolated to none. PBEsol (cutoff 420 eV) chose the structures. r²SCAN+rVV10 (450 eV) and RPBE (420 eV) relaxed those again wherever they give a value, with no wider search. All are on r²SCAN+rVV10's lattice. In the DFT code each final energy had a search for lower electronic states with collinear spins, which doesn't try every magnetic order. There is no spin–orbit, zero-point or thermal term, and no vibrations were calculated. The free atom is in each method's lowest state, which needn't be the real atom's.", "search": "The learned potentials PET-MAD-S v1.6.0 and PET-OMat-S v1.0.0 (with D3) and a third one relaxed 350 random, grown and altered starts, and any that split or came within 4.3 Å of its periodic image was dropped. PBEsol at 420 eV on a 2×2 k-mesh shifted off Γ began to relax 10 of their low structures, and went on with 6, of which 4 had the full settings. A potential also chose some of the relaxations' steps, but every structure here ends on DFT's own forces (at most 0.06 eV/Å, or 0.08 in the other relaxed methods).", "definitions": "A cluster is heaped if an atom sits on top of others, or stands over 1.2 Å above one and clearly further from the slab, so an upright one counts. Any other is called flat, and can be tilted, puckered or even three-dimensional. Either may be a saddle. One under which a bond of the slab has parted counts apart, as reacted. Reactions, alloying and defects weren't searched for. But for their difference, the energies are of the lower of flat and heaped, and a positive binding is a gain.", "known_errors": "This method missed our own marks against measurements. In r²SCAN+rVV10, dimers' binding on metals had a median error of 47% (0.09 eV; always guessing the measured median gives 34%), too strong in 6 of 14, with the right sign in 10 of 11 changes over 0.1 eV. Lone atoms' binding, nearly all on metals, had a median error of 26% (0.53 eV; always guessing the measured median gives 15%), too strong in 21 of 26, with the right sign in 48 of 62 changes over 0.1 eV. Whether the flat cluster of six is the lower gave the observed wetting in 50 of 59 pairs, and wrongly said 'wets' in 9 and 'does not wet' in 0, while guessing that metals alone are wetted gets 50. No nitride, silica or passivated face was among these. A search of twice the effort from another seed, on 25 random pairs of this sort, ended over 0.1 eV lower for 8 of 129 structures and as much higher for 1 (by at most 1.2 eV, or 11% of that one's binding against free atoms). It found 6 forms that the first hadn't, and missed 3. With a denser mesh (and a metal one layer thicker) or a wider sheet, the binding per atom of 12 clusters of four against free atoms moved by at most 0.09 eV (2%). Heaped less flat moved by at most 0.11 eV (10% of its mean size), but for one case whose new search missed the lowest heap, by 2.0 eV.", "doubts": ["Some of these results are doubtful; see the notes after them."], "energies_eV": {"heaped less flat, for the whole cluster (positive if flat is lower)": {"PBEsol": 1.82, "r²SCAN+rVV10": 1.87, "RPBE": 1.3}, "binding per atom, against lone adatoms": {"PBEsol": 0.13, "r²SCAN+rVV10": 0.14, "RPBE": 0.09}, "binding of the last atom, against a lone adatom": {"PBEsol": 0.26, "r²SCAN+rVV10": 0.29, "RPBE": 0.17}, "energy per atom over the bulk metal": {"PBEsol": 0.17, "r²SCAN+rVV10": 0.25, "RPBE": -0.07}, "binding per atom, against free atoms": {"PBEsol": 2.92, "r²SCAN+rVV10": 2.92, "RPBE": 2.08}}, "agreement_on_the_sign": {"heaped less flat, for the whole cluster (positive if flat is lower)": "all 3 methods agree", "binding per atom, against lone adatoms": "all 3 methods agree"}, "structures_in_PBEsol": {"surface_cell_ang": [[11.91, 0.0], [-5.95, 8.42]], "flat": {"shape": "a line", "raised_atoms": 0, "distances_between_neighbours_ang": [2.86], "each_atom's_nearest_in_the_slab_ang": ["Ru 2.62, Ru 2.73, Al 2.89", "Ru 2.62, Ru 2.73, Al 2.90"], "heights_over_the_clean_slab's_highest_atom_but_H_ang": [2.19, 2.19], "largest_move_of_a_slab_atom_but_H_ang": 0.04, "bader_charge_e": -0.21, "atoms'_Hirshfeld_moments_muB": [0.0, 0.0], "moment_of_the_cell_muB": 0.0, "work_function_eV": 4.3, "binding_within_the_cluster_lifted_off_and_frozen_eV": 1.69, "binding_of_that_frozen_cluster_to_the_slab_eV": 4.15, "distance_to_its_periodic_image_ang": 8.9, "atoms_from_its_middle_ang": ["Ag 1.43 -0.01 0.00", "Ag -1.43 0.01 0.00"], "nearest_slab_atoms_ang": ["Ru 0.00 0.19 -2.19", "Ru -3.02 0.18 -2.22", "Ru 3.01 0.17 -2.22", "Al 1.50 -1.93 -2.16", "Al -1.50 -1.93 -2.16", "Al -1.50 2.27 -2.16", "Al 1.50 2.27 -2.16"]}, "heaped": {"shape": "a line", "raised_atoms": 1, "distances_between_neighbours_ang": [2.56], "each_atom's_nearest_in_the_slab_ang": ["Al 4.39", "Ru 2.64, Ru 2.65, Al 2.82"], "heights_over_the_clean_slab's_highest_atom_but_H_ang": [4.37, 2.12], "largest_move_of_a_slab_atom_but_H_ang": 0.07, "bader_charge_e": -0.19, "atoms'_Hirshfeld_moments_muB": [0.0, 0.0], "moment_of_the_cell_muB": 0.0, "work_function_eV": 4.48, "binding_within_the_cluster_lifted_off_and_frozen_eV": 1.96, "binding_of_that_frozen_cluster_to_the_slab_eV": 2.06, "distance_to_its_periodic_image_ang": 9.5, "atoms_from_its_middle_ang": ["Ag 0.08 -0.61 1.13", "Ag -0.08 0.61 -1.13"], "nearest_slab_atoms_ang": ["Ru 1.47 0.79 -3.26", "Ru -1.63 0.79 -3.26", "Al -0.08 -1.30 -3.21", "Al -0.08 2.85 -3.21"]}}, "lone_adatom": {"binding_against_the_free_atom_eV": {"PBEsol": 2.79, "r²SCAN+rVV10": 2.78, "RPBE": 2.0}, "in_PBEsol": {"each_atom's_nearest_in_the_slab_ang": ["Ru 2.65, Ru 2.65, Al 2.88"], "heights_over_the_clean_slab's_highest_atom_but_H_ang": [2.16], "largest_move_of_a_slab_atom_but_H_ang": 0.04, "bader_charge_e": -0.1, "atoms'_Hirshfeld_moments_muB": [0.0], "moment_of_the_cell_muB": 0.0, "work_function_eV": 4.45}}, "free_atom's_unpaired_electrons": {"PBEsol": 1.0, "r²SCAN+rVV10": 1.0, "RPBE": 1.0}, "bulk_metal_cohesive_energy_eV": {"PBEsol": 3.09, "r²SCAN+rVV10": 3.17, "RPBE": 2.02}, "clean_slab_in_PBEsol": {"work_function_eV": 4.78}, "notes_on_the_results": {"doubts": ["The program questioned the state or energy of the flat cluster in r²SCAN+rVV10 (lower_energy_magnetic_state, unconfirmed_state), the heaped cluster in r²SCAN+rVV10 (unconfirmed_state) and the clean slab in r²SCAN+rVV10 (lower_energy_magnetic_state).", "The clean slab is magnetic in r²SCAN+rVV10, which may be an artefact, and the energies there include whatever of that magnetism the metal quenches."]}, "run_times": ["relaxations with a learned potential, and not DFT, 5 runs (65 to 66 atoms): 1 to 10 s each on one shared H100.", "search for a cluster's structures on the learned potential PET-MAD-S v1.6.0, 2 runs (65 to 66 atoms): 98 to 151 s each on 8 vCPUs (Intel Xeon).", "search for a cluster's structures on the learned potential PET-OMat-S v1.0.0, 2 runs (65 to 66 atoms): 88 to 162 s each on 8 vCPUs (Intel Xeon).", "PBEsol points of a first look at a cluster, in the DFT code, 5 runs (65 to 66 atoms): 10 to 15 s each on one H100.", "PBEsol points of a first look at a cluster (first steps chosen on PET-MAD-S v1.6.0, corrected to them), in the DFT code, 5 runs (65 to 66 atoms): 17 to 32 s each on one H100.", "PBEsol points of a first look at a cluster (first steps chosen on PET-OMat-S v1.0.0, corrected to them), in the DFT code, 6 runs (65 to 66 atoms): 14 to 22 s each on one H100.", "PBEsol points that relax a cluster, with the search for lower states (first steps chosen on PET-MAD-S v1.6.0, corrected to them), in the DFT code, 2 runs (65 to 66 atoms): 25 to 27 s each on one H100.", "PBEsol points that relax a cluster, with the search for lower states (first steps chosen on PET-OMat-S v1.0.0, corrected to them), in the DFT code, 4 runs (65 to 66 atoms): 24 to 47 s each on one H100.", "r²SCAN+rVV10 points that relax a cluster, with the search for lower states (first steps chosen on PET-OMat-S v1.0.0, corrected to them), in the DFT code, 2 runs (66 atoms): 76 to 83 s each on one H100.", "RPBE points that relax a cluster, with the search for lower states (first steps chosen on PET-OMat-S v1.0.0, corrected to them), in the DFT code, 2 runs (66 atoms): 24 to 29 s each on one H100.", "PBEsol single points of a cluster lifted off its slab, with the search for lower states, in the DFT code, 2 runs (2 atoms): 8 to 9 s each on one H100.", "r²SCAN+rVV10 relaxation of a clean slab (64 atoms): 774 s on 16 vCPUs (AMD EPYC).", "PBEsol relaxation of a clean slab, 2 runs (64 atoms): 38 to 125 s each on 16 vCPUs (AMD EPYC).", "test of whether clusters break a slab's bonds, on the learned potential PET-MAD-S v1.6.0 (68 atoms): 75 s on 4 vCPUs (Intel Xeon).", "test of whether clusters break a slab's bonds, on the learned potential PET-OMat-S v1.0.0 (68 atoms): 65 s on 4 vCPUs (Intel Xeon).", "drawing of a cluster's random starts, 14 runs (65 to 70 atoms): 2 to 4 s each on 4 vCPUs (AMD EPYC, Intel Xeon).", "r²SCAN+rVV10 points that relax a cluster, with the search for lower states (first steps chosen on PET-MAD-S v1.6.0, corrected to them), in the DFT code (65 atoms): 39 s on one H100.", "RPBE relaxation of a clean slab, 2 runs (64 atoms): 53 to 185 s each on 16 vCPUs (AMD EPYC, Intel Xeon).", "RPBE points that relax a cluster, with the search for lower states (first steps chosen on PET-MAD-S v1.6.0, corrected to them), in the DFT code (65 atoms): 43 s on one H100.", "PBEsol single point of a clean slab, with the search for lower states, in the DFT code (64 atoms): 132 s on 16 vCPUs (AMD EPYC).", "PBEsol states of a free atom in the DFT code (1 atoms): 9 s on 8 vCPUs (AMD EPYC).", "PBEsol relaxation of a bulk metal in the DFT code (1 atoms): 8 s on 8 vCPUs (AMD EPYC).", "r²SCAN+rVV10 single point of a clean slab, with the search for lower states, in the DFT code (64 atoms): 672 s on 16 vCPUs (Intel Xeon).", "r²SCAN+rVV10 states of a free atom in the DFT code (1 atoms): 28 s on 8 vCPUs (AMD EPYC).", "r²SCAN+rVV10 relaxation of a bulk metal in the DFT code (1 atoms): 8 s on 8 vCPUs (AMD EPYC).", "RPBE single point of a clean slab, with the search for lower states, in the DFT code (64 atoms): 166 s on 16 vCPUs (Intel Xeon).", "RPBE states of a free atom in the DFT code (1 atoms): 10 s on 8 vCPUs (AMD EPYC).", "RPBE relaxation of a bulk metal in the DFT code (1 atoms): 8 s on 8 vCPUs (AMD EPYC)."]}